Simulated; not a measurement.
{"formula": "Fr2LiYBr6", "space_group": "Fm-3m", "property": "Bader charges", "method": {"name": "r²SCAN+rVV10, with Bader's analysis of the density", "program": "our DFT code", "known_error": "In our tests on over 100 crystals, our DFT code's and VASP's mean charges of an element differed by 0.01 e in the median, and by about 0.3 e at most, in perchlorates, where our DFT code's match a calculation with all the electrons."}, "notes": ["A Bader charge is not an oxidation state: in a salt it's usually smaller, and in an alloy it also counts how the atoms share the space.", "Our own script averages the atoms' charges, and gives any maximum of the density on a bond between two like atoms of a non-metal or metalloid to those atoms.", "The values leave out spin–orbit coupling.", "The remaining notes are on the crystal's structure and ground state.", "Nearly all the compounds of Fr from which the hull is built are copies of like elements' compounds, so a missing competing phase is likelier than usual.", "The gap of a halide in r²SCAN+rVV10 is typically 25 to 35% too narrow, by our tests.", "With spin–orbit coupling a gap in r²SCAN+rVV10 is usually too narrow, so it needn't be nearer the real one than the gap without."], "values": {"mean_charges_e": {"Fr": 0.86, "Li": 0.92, "Y": 2.08, "Br": -0.79}, "mean_basin_volumes_Å3": {"Fr": 42.1, "Li": 4.0, "Y": 14.5, "Br": 38.7}}, "structure": {"cell": {"a": 11.024}, "sites": [["Fr", "8c", 0.25, 0.25, 0.25], ["Li", "4a", 0, 0, 0], ["Y", "4b", 0.5, 0.5, 0.5], ["Br", "24e", 0.248, 0, 0]], "relaxed_in": "r²SCAN+rVV10", "starting_structure": "a guess, made by putting other elements into another crystal's structure, with its cell estimated from like compounds, by learned potentials and a fit to DFT's volumes"}, "ground_state": {"method": "r²SCAN+rVV10", "program": "our DFT code", "energy_above_hull_meV_per_atom": 0, "magnetic_order": "none"}, "run_times": {"this_property": ["Our DFT code, r²SCAN+rVV10 single point with Bader charges (10 atoms, 5×5×5 k-mesh): 26 s on 4 vCPUs (Intel Xeon)."]}}